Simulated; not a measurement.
{"title": "Ordered monolayers of R–NH₂ (R = octyl) on bare tetragonal SrTiO₃(001), SrO-ended", "method": "Plane-wave PAW DFT in VASP 6.6.1, at 0 K with no vibrations. rev-vdW-DF2 relaxed the structures, and r²SCAN+rVV10, optB88-vdW and BEEF-vdW are single points on those. The three vdW-DFs use VASP's recommended PAW datasets at 500 eV, and r²SCAN+rVV10 harder ones at 600 eV. The single points have real-space projectors, a dipole correction and on a metal a finer mesh of k-points than the relaxations. Smearing is Gaussian, of 0.15 eV on a metal and otherwise 0.03, and energies are extrapolated to none. At each density, rigid molecules with extended chains were packed from random starts, the learned potential PET-MAD-S with D3 relaxed and varied the best of those, and DFT relaxed the lowest few. The free molecule is the lowest of up to four conformers, with its chain extended. A second search on the potential began from the lowest arrangements of the heads and their protons that it had found with ethyl tails.", "known_errors": "This kind of calculation missed our marks against measured monolayers, each of which was compared at its measured density, or else at the one with the lowest energy per molecule. For 33 layers the change of work function was off by 0.5 to 0.6 eV (69 to 87%, by the functional), mostly too negative, which is about as poor as guessing one value. Only 8 of those were measured from a clean face, and there rev-vdW-DF2 was off by 0.4 eV (56%). The tilts of 22 were off by 23° (109%), mostly too large. The thicknesses of 13 were off by 18%, and the densities of 18 by 19%, both mostly too small. The energies are unchecked. A second, harder search of 55 random layers found a packing over 0.1 eV lower for 3 of them, by up to 0.3 eV (16%). It moved their changes of work function, which depend strongly on the packing, by about 0.14 eV (12%) on average, and by up to 1.6 eV. Finer k-points moved 16 layers' energies by at most 0.02 eV (0.3% on average). The layer is a perfect crystal with at most three molecules in its cell, on a flat face. So small a cell can space the heads unevenly, which overstates a layer's crowding. A real layer has disordered chains, domains and pinholes, and may rebuild the face, as thiolates do on Cu, Ag and Au by binding adatoms. The search started from the stated form of the head, with acidic protons free to move, so another form may be lower. No barrier to forming the layer, or to its falling apart, was calculated. The energies leave out the entropy that a gas loses on binding, and any solvent, so they don't by themselves say which density forms. ", "face": {"name": "bare tetragonal SrTiO₃(001), SrO-ended", "made": "The slab was cut from the bulk crystal, with 5 planes, of which the lowest 2 are held. Its back is bare and relaxed. It keeps the lattice constants of r²SCAN+rVV10, and was relaxed again in each layer's own cell.", "caveat": "This slab is the plain cut of the crystal's low-temperature form, and leaves out any reconstruction of the real face.", "known_error": "This slab is thin: with four more planes, one layer's change of work function grew by 0.29 eV (12%), and the energy moved by at most 0.05 eV (4%). "}, "molecule": {"formula": "C₈H₁₉N", "smiles": "NCCCCCCCC", "R": "octyl"}, "equation": "R–NH₂ → RNH₂*", "notation": "* marks what is on the face, and a negative energy is downhill from the clean face and the gas. A tilt is from the face's normal, and the thickness runs from the clean face's highest atom to each molecule's highest, both other than H, and is averaged over the cell's molecules. The change of work function is that of the vacuum level over the face, against that under the slab. It leaves out band bending.", "layers": [{"molecules_per_nm²": 4.95, "area_per_molecule_Å²": 20.2, "molecules_in_the_cell": 3, "k_points": "3×2", "energy_of_the_equation_per_molecule_eV": {"rev-vdW-DF2": -1.32, "r²SCAN+rVV10": -1.39, "optB88-vdW": -1.66, "BEEF-vdW": -1.02}, "energy_per_area_in_rev-vdW-DF2_eV_per_nm²": -6.5, "change_of_work_function_eV": {"rev-vdW-DF2": -0.54, "r²SCAN+rVV10": -0.46, "optB88-vdW": -0.53, "BEEF-vdW": -0.55}, "tilt_of_each_tail_degrees": [34, 32, 31], "thickness_Å": 10.9, "gauche_bonds_within_the_cell's_tails": 0, "each_molecule's_bonds_to_the_face_Å": ["N–Sr 2.72", "N–Sr 2.73", "N–Sr 2.72"], "packings_relaxed_with_the_potential": 236, "DFT's_other_packings_above_it_eV_per_molecule": [0.01, 0.05, 0.08]}, {"molecules_per_nm²": 3.3, "area_per_molecule_Å²": 30.3, "molecules_in_the_cell": 1, "k_points": "3×3", "energy_of_the_equation_per_molecule_eV": {"rev-vdW-DF2": -1.3, "r²SCAN+rVV10": -1.39, "optB88-vdW": -1.61, "BEEF-vdW": -0.99}, "energy_per_area_in_rev-vdW-DF2_eV_per_nm²": -4.3, "change_of_work_function_eV": {"rev-vdW-DF2": 0.21, "r²SCAN+rVV10": 0.29, "optB88-vdW": 0.21, "BEEF-vdW": 0.2}, "tilt_of_each_tail_degrees": [56], "thickness_Å": 7.8, "gauche_bonds_within_the_cell's_tails": 0, "each_molecule's_bonds_to_the_face_Å": ["N–Sr 2.76, N–Sr 3.20"], "packings_relaxed_with_the_potential": 227, "DFT's_other_packings_above_it_eV_per_molecule": [0.01, 0.04]}], "between_the_densities": {"molecules_per_nm²_with_the_lowest_energy_per_molecule": {"rev-vdW-DF2": 4.95, "r²SCAN+rVV10": 3.3, "optB88-vdW": 4.95, "BEEF-vdW": 4.95}, "one_density_is_within_0.05_eV_of_the_lowest_in_every_method": true, "energy_of_each_added_molecule_eV": {"from 3.30 to 4.95 per nm²": {"rev-vdW-DF2": -1.4, "r²SCAN+rVV10": -1.4, "optB88-vdW": -1.8, "BEEF-vdW": -1.1}}, "note": "An added molecule's energy is a small difference between two layers, which magnifies their errors several times."}, "structure_of_one_layer": {"molecules_per_nm²": 4.95, "cell_Å": [[5.502, 0.0, 0.0], [0.0, 11.005, 0.0], [0.0, 0.0, 42.0]], "atoms_Å": ["Sr 2.75 0.00 1.19 held", "Sr 5.50 2.75 1.19 held", "O 5.50 0.00 1.00 held", "O 2.75 2.75 1.00 held", "Ti 2.75 2.75 2.92 held", "Ti 5.50 0.00 2.92 held", "O 1.31 1.44 2.95 held", "O 4.19 4.06 2.96 held", "O 4.06 1.31 2.96 held", "O 1.44 4.19 2.95 held", "Sr 5.50 2.75 4.95", "Sr 2.75 -0.00 4.95", "O 2.74 2.75 4.94", "O 0.00 0.01 4.93", "Ti 5.50 0.02 6.96", "Ti 2.74 2.76 6.93", "O 4.09 4.16 6.88", "O 1.39 1.37 6.93", "O 1.35 4.10 6.91", "O 4.13 1.39 6.90", "Sr 2.75 0.01 8.71", "Sr 5.44 2.78 8.73", "O 5.50 -0.02 8.88", "O 2.82 2.79 8.90", "Sr 2.75 5.50 1.19 held", "Sr 5.50 8.26 1.19 held", "O 5.50 5.50 1.00 held", "O 2.75 8.25 1.00 held", "Ti 2.75 8.26 2.92 held", "Ti 5.50 5.50 2.92 held", "O 1.31 6.94 2.95 held", "O 4.19 9.57 2.96 held", "O 4.06 6.82 2.96 held", "O 1.44 9.69 2.95 held", "Sr 5.50 8.27 4.95", "Sr 2.75 5.51 4.94", "O 2.75 8.24 4.94", "O 0.00 5.51 4.94", "Ti 5.49 5.51 6.94", "Ti 2.76 8.26 6.95", "O 4.11 9.64 6.91", "O 1.40 6.85 6.91", "O 1.37 9.62 6.89", "O 4.15 6.90 6.94", "Sr 2.72 5.49 8.66", "Sr 5.55 8.31 8.70", "O 5.51 5.45 8.90", "O 2.71 8.23 8.91", "N 4.58 7.18 10.99", "C 4.60 7.06 12.44", "C 5.88 7.62 13.06", "C 5.88 7.56 14.59", "C 7.10 8.22 15.23", "C 7.07 8.20 16.76", "C 8.29 8.87 17.40", "C 8.26 8.85 18.93", "C 9.51 9.47 19.56", "H 4.95 6.35 10.47", "H 3.67 7.46 10.58", "H 4.48 6.00 12.77", "H 3.74 7.61 12.86", "H 6.75 7.07 12.66", "H 6.00 8.67 12.72", "H 5.82 6.51 14.92", "H 4.97 8.05 14.97", "H 8.02 7.72 14.88", "H 7.18 9.27 14.88", "H 6.15 8.70 17.12", "H 7.00 7.15 17.11", "H 8.37 9.91 17.05", "H 9.21 8.36 17.06", "H 8.14 7.81 19.29", "H 7.36 9.39 19.29", "H 9.66 10.51 19.21", "H 10.41 8.90 19.28", "H 9.45 9.49 20.66", "N 6.65 2.68 11.18", "C 6.80 3.69 12.22", "C 7.98 3.46 13.18", "C 8.00 4.41 14.37", "C 9.15 4.13 15.34", "C 9.16 5.05 16.56", "C 10.28 4.75 17.55", "C 10.28 5.68 18.76", "C 11.41 5.39 19.75", "H 7.47 2.69 10.51", "H 6.59 1.74 11.59", "H 5.86 3.74 12.81", "H 6.90 4.68 11.73", "H 7.92 2.42 13.56", "H 8.92 3.53 12.61", "H 7.04 4.34 14.92", "H 8.07 5.46 14.01", "H 9.08 3.08 15.68", "H 10.11 4.22 14.80", "H 9.23 6.10 16.22", "H 8.18 4.97 17.08", "H 11.26 4.84 17.02", "H 10.21 3.70 17.88", "H 9.31 5.59 19.28", "H 10.35 6.73 18.42", "H 12.39 5.47 19.26", "H 11.33 4.37 20.16", "H 11.40 6.10 20.60", "N 8.36 10.48 11.37", "C 9.50 11.14 12.02", "C 9.61 10.91 13.53", "C 10.76 11.68 14.17", "C 10.80 11.56 15.70", "C 11.95 12.34 16.33", "C 11.99 12.22 17.86", "C 13.15 13.00 18.49", "C 13.21 12.87 20.01", "H 8.53 9.47 11.22", "H 7.51 10.56 11.93", "H 9.41 12.23 11.83", "H 10.41 10.82 11.49", "H 8.66 11.22 14.01", "H 9.71 9.83 13.74", "H 10.69 12.75 13.89", "H 11.72 11.31 13.75", "H 9.84 11.91 16.11", "H 10.87 10.49 15.98", "H 12.91 11.98 15.91", "H 11.87 13.40 16.05", "H 12.06 11.16 18.15", "H 11.04 12.59 18.28", "H 13.06 14.07 18.20", "H 14.10 12.65 18.05", "H 13.35 11.83 20.31", "H 12.27 13.23 20.47", "H 14.03 13.47 20.43"]}, "run_times": ["rev-vdW-DF2 relaxation of a molecule in VASP, with the learned potential PET-MAD-S choosing the steps, 2 runs (28 atoms): 209 to 240 s each on 32 vCPUs (AMD EPYC, Intel Xeon).", "single points of a molecule in VASP, in rev-vdW-DF2, optB88-vdW, BEEF-vdW (28 atoms): 288 s on 32 vCPUs (AMD EPYC).", "single points of a molecule in VASP, in r²SCAN+rVV10 (28 atoms): 267 s on 32 vCPUs (AMD EPYC).", "search over packings with the learned potential PET-MAD-S and D3, 6 runs (78 to 132 atoms): 490 to 685 s each on 32 vCPUs (AMD EPYC, Intel Xeon).", "rev-vdW-DF2 relaxation in VASP, with the learned potential PET-MAD-S choosing the steps, 7 runs (52 to 132 atoms): 282 to 1,354 s each on 32 vCPUs (AMD EPYC, Intel Xeon).", "rev-vdW-DF2 relaxation in VASP, with the learned potential PET-MAD-S choosing the steps, 5 runs (24 to 48 atoms): 342 to 1,427 s each on 16 vCPUs (AMD EPYC, Intel Xeon).", "single points in VASP, in rev-vdW-DF2, optB88-vdW, BEEF-vdW, 2 runs (52 to 132 atoms): 347 to 798 s each on 32 vCPUs (AMD EPYC).", "single points in VASP, in r²SCAN+rVV10, 4 runs (24 to 132 atoms): 362 to 2,156 s each on 32 vCPUs (AMD EPYC).", "single points in VASP, in rev-vdW-DF2, with spin, 2 runs (52 to 132 atoms): 410 to 735 s each on 32 vCPUs (AMD EPYC).", "single points in VASP, in rev-vdW-DF2, optB88-vdW, BEEF-vdW, 2 runs (24 to 48 atoms): 655 to 1,416 s each on 16 vCPUs (AMD EPYC).", "search over packings with the learned potential PET-MAD-S and D3, 6 runs (34 to 52 atoms): 114 to 408 s each on 16 vCPUs (AMD EPYC, Intel Xeon)."]}